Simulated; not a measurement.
{"material": "F-43m CdS(110) on Pna2₁ BiInO₃(010)", "family": "junctions of semiconductors and insulators", "design": {"substrate": "BiInO3", "film": "CdS F-43m", "fit": 1}, "method": "One abrupt interface between two stoichiometric slabs in vacuum, at 0 K, with the film strained to the substrate. Indices are on the axes of each space group's standard setting. Each crystal was relaxed beforehand in r²SCAN+rVV10 in VASP. The learned potential PET-MAD ranked its faces and endings, and with D3 chose the arrangement, and but for magnetic metals and some other magnets set the film's thinning and inner displacements and each slab's far face, which DFT holds as they are. r²SCAN+rVV10 in our DFT code (PAW, 480 eV, dipole correction) relaxed up to 6 Å on each side of the interface, and the same atoms of each slab alone, for up to three pairs of endings. The values are those of the pair with the highest work of separation less the cost of its two cuts, which is the potential's less what the bare slabs gain in DFT. Band edges are those of the unstrained bulk crystals in HSE06, plus any spin–orbit shift, lined up by the atoms' potentials in each slab's middle, and followed to the interface along any field there. The spin–orbit shifts of BiInO₃ are HSE06's own, on that build. They're how far the whole zone's edges move, against the mean potential, when the coupling is turned on. The spin–orbit shifts of CdS are from r²SCAN in VASP.", "check_against_measurements": {"summary": "The valence offsets were compared with published measurements on 103 pairs, whatever face was measured, and the conduction offsets on 40, many of them derived from measured gaps. They were 0.91 and 0.93 eV off (root mean square). Half of the valence offsets were within 0.38 eV, but 19 missed by over 1 eV, and the worst by 3.9 eV. Sorted afterwards, those with a face that is said to be made neutral by a partly filled plane, or with a warning of a field, did no better than predicting no change, and those with a gap of over 6 eV were about 1.2 eV off. The work and the dipole are unchecked. About a fifth of the library was added after this comparison: most of its magnets, ordered alloys and semimetals, every crystal of over 24 atoms, and those with Pr, Nd or a noble gas.", "properties": {"valence offset": {"bar": "missed, with a mean error in a change of 0.92 eV, against a bar of 0.35 and 1.76 for predicting no change", "least_change_taken_as_resolved": "0.95 eV"}, "conduction offset": {"bar": "missed, with a mean error in a change of 0.70 eV, against a bar of 0.35 and 1.42 for predicting no change", "least_change_taken_as_resolved": "0.95 eV"}}}, "known_limit": "Our DFT code often warns that a k-mesh, which is shifted off Γ, lacks the crystal's symmetry. For 107 bulk crystals with that warning, the HSE06 gaps were within 0.1 eV of VASP's. Its effect on the slabs is untested.", "warnings": ["Nothing tests how far the two crystals would react in time, or whether this interface could be grown. Other faces, endings or oxygen contents can give very different values."], "caution": "Some of these results are doubtful; see the notes after them.", "substrate": {"formula": "BiInO3", "space_group": "Pna2_1", "lattice_lengths_A": [5.972, 5.618, 8.322], "face": "(010)", "cells_in_the_ending": 1, "outer_planes_before_relaxing": "O₂, O at 0.5 Å, Bi₂In₂ at 1.1 Å, O₂ at 1.9 Å", "on_the_relaxed_bare_face": "each element's outermost atom lies at a depth of 0.0 Å for O, 0.7 Å for Bi and 1.1 Å for In", "hse06_gap_eV": 3.68, "r2scan_rvv10_gap_without_spin_orbit_coupling_eV": 3.42, "spin_orbit_coupling_included": true, "bare_ionisation_energy_eV": 6.65, "bare_electron_affinity_eV": 2.97}, "film": {"formula": "CdS", "space_group": "F-43m", "lattice_lengths_A": [5.862, 5.862, 5.862], "face": "(110)", "cells_in_the_ending": 1, "outer_planes_before_relaxing": "CdS, CdS at 2.1 Å", "on_the_relaxed_bare_face": "each element's outermost atom lies at a depth of 0.0 Å for S and 0.6 Å for Cd", "note": "The lattice lengths are the unstrained crystal's, and the bare levels the strained film's.", "hse06_gap_eV": 2.11, "r2scan_rvv10_gap_without_spin_orbit_coupling_eV": 1.5, "spin_orbit_coupling_included": true, "bare_ionisation_energy_eV": 6.69, "bare_electron_affinity_eV": 4.58}, "fit": "2 cells of CdS(110) on 1 of BiInO₃(010), with [001] along [100], in 49.7 Å² and 114 atoms; the film is strained by +1.9% and +0.4% in the plane and −1.4% along its normal", "values": {"valence_offset_eV": 0.49, "conduction_offset_eV": -1.08, "work_of_separation_J_per_m2": 1.18, "shortest_distance_across_A": 2.21, "interface_dipole_eV": 0.53, "alignment": "straddling (type I), with the lower conduction edge in CdS and the higher valence edge in CdS"}, "standard_errors": {}, "definitions": {"valence_offset_eV": "The film's valence edge less the substrate's.", "conduction_offset_eV": "The film's conduction edge less the substrate's.", "work_of_separation_J_per_m2": "The energy to part the interface into two relaxed slabs, with the film still strained.", "shortest_distance_across_A": "The shortest distance between an atom of the substrate and one of the film.", "interface_dipole_eV": "How far joining raises the film's levels against the substrate's, from where a common vacuum level puts them."}, "search": ["the learned potential PET-MAD, with D3's dispersion, relaxed 32 placings, and has a work of separation of 1.17 J/m² for this one", "BiInO₃ ends, before relaxing and in one cell of its face, in O₂, O at 0.5 Å, Bi₂In₂ at 1.1 Å, O₂ at 1.9 Å", "CdS ends, before relaxing and in one cell of its face, in CdS, CdS at 2.1 Å"], "other_endings": [], "bonding": "shortest distance across 2.21 Å (Cd–O, the film's atom first); contacts within 1.17 times their covalent radii and 0.7 Å of both atoms' shortest: Cd–O 4.0 per nm² at 2.21–2.23 Å, S–In 4.0 per nm² at 2.69–2.80 Å", "structure": {"cell_A": [[5.972, 0.0, 0.0], [0.0, 8.322, 0.0], [0.0, 0.0, 53.76]], "symbols": "O O O Bi In In Bi O O O O O O Bi In In Bi O O O O O O Bi In In Bi O O O O O O Bi In In Bi O O O O O O Bi In In Bi O O O O O O Bi In In Bi O O O O O O Bi In In Bi O O O Cd S Cd S Cd S Cd S Cd S Cd S Cd S Cd S Cd S Cd S Cd S Cd S Cd S Cd S Cd S Cd S Cd S Cd S Cd S Cd S Cd S Cd S", "substrate_atoms": 70, "positions_from_the_learned_potential_A": [[4.52, 7.03, 6.58], [4.24, 1.94, 6.72], [5.77, 4.33, 7.1], [3.59, 3.95, 7.28], [0.15, 6.37, 7.64], [0.11, 2.24, 7.69], [3.06, 8.3, 7.25], [0.47, 0.25, 8.28], [2.16, 6.23, 8.24], [1.92, 2.89, 8.5], [4.62, 3.12, 9.17], [5.12, 6.32, 9.55], [3.4, 0.26, 9.42], [5.68, 0.03, 10.32], [2.98, 2.26, 10.24], [3.04, 6.46, 10.18], [0.4, 4.25, 10.3], [2.68, 4.47, 10.94], [0.99, 2.2, 11.14], [1.3, 7.11, 11.34], [4.21, 7.12, 11.96], [3.97, 2.22, 12.15], [5.69, 4.45, 12.41], [3.34, 4.17, 13.04], [0.0, 6.47, 13.05], [5.97, 2.31, 13.05], [2.64, 0.01, 13.06], [0.28, 0.29, 13.69], [2.01, 6.38, 13.95], [1.76, 2.96, 14.15], [4.74, 2.96, 14.77], [4.99, 6.38, 14.96], [3.26, 0.29, 15.22], [5.62, 0.01, 15.85], [2.98, 2.31, 15.86], [2.99, 6.47, 15.86], [0.35, 4.17, 15.87], [2.71, 4.45, 16.5], [0.98, 2.22, 16.76], [1.23, 7.12, 16.95], [4.21, 7.12, 17.58], [3.97, 2.22, 17.77], [5.69, 4.45, 18.03], [3.34, 4.17, 18.66], [0.0, 6.47, 18.67], [5.97, 2.31, 18.67], [2.64, 0.01, 18.68], [0.28, 0.29, 19.31], [2.01, 6.38, 19.57], [1.76, 2.96, 19.76], [4.69, 2.95, 20.39], [4.99, 6.37, 20.58], [3.31, 0.3, 20.79], [5.58, 0.07, 21.44], [2.93, 2.3, 21.52], [2.99, 6.43, 21.47], [0.3, 4.18, 21.44], [2.61, 4.44, 22.24], [0.86, 2.19, 22.25], [1.39, 7.28, 22.64], [4.16, 7.1, 23.15], [3.8, 2.05, 23.44], [5.52, 4.42, 23.49], [3.07, 4.13, 24.42], [5.88, 6.41, 24.17], [5.82, 2.25, 24.15], [2.56, 8.03, 24.45], [0.35, 0.24, 24.72], [1.79, 6.07, 25.07], [1.43, 3.07, 25.25], [5.82, 4.37, 46.54], [4.68, 6.45, 47.18], [3.24, 6.45, 45.13], [1.78, 4.37, 44.97], [0.25, 4.36, 42.92], [4.75, 6.44, 43.01], [3.28, 6.42, 40.94], [1.81, 4.34, 40.94], [0.29, 4.34, 38.9], [4.79, 6.42, 38.9], [3.28, 6.42, 36.85], [1.81, 4.34, 36.85], [0.29, 4.34, 34.81], [4.79, 6.42, 34.81], [3.28, 6.42, 32.76], [1.81, 4.34, 32.76], [0.2, 4.36, 30.79], [4.76, 6.46, 30.69], [3.26, 6.42, 28.63], [1.83, 4.38, 28.85], [0.44, 4.31, 26.8], [4.79, 6.32, 26.61], [5.82, 0.21, 46.54], [4.68, 2.29, 47.18], [3.24, 2.29, 45.13], [1.78, 0.21, 44.97], [0.25, 0.19, 42.92], [4.75, 2.28, 43.01], [3.28, 2.26, 40.94], [1.81, 0.18, 40.94], [0.29, 0.18, 38.9], [4.79, 2.26, 38.9], [3.28, 2.26, 36.85], [1.81, 0.18, 36.85], [0.29, 0.18, 34.81], [4.79, 2.26, 34.81], [3.28, 2.26, 32.76], [1.81, 0.18, 32.76], [0.31, 0.18, 30.72], [4.79, 2.24, 30.72], [3.22, 2.29, 28.71], [1.8, 0.18, 28.64], [5.94, 0.27, 26.93], [4.64, 2.41, 26.66]], "relaxed_positions_A": [[4.52, 7.03, 6.58], [4.24, 1.94, 6.72], [5.77, 4.33, 7.1], [3.59, 3.95, 7.28], [0.15, 6.37, 7.64], [0.11, 2.24, 7.69], [3.06, 8.3, 7.25], [0.47, 0.25, 8.28], [2.16, 6.23, 8.24], [1.92, 2.89, 8.5], [4.62, 3.12, 9.17], [5.12, 6.32, 9.55], [3.4, 0.26, 9.42], [5.68, 0.03, 10.32], [2.98, 2.26, 10.24], [3.04, 6.46, 10.18], [0.4, 4.25, 10.3], [2.68, 4.47, 10.94], [0.99, 2.2, 11.14], [1.3, 7.11, 11.34], [4.21, 7.12, 11.96], [3.97, 2.22, 12.15], [5.69, 4.45, 12.41], [3.34, 4.17, 13.04], [0.0, 6.47, 13.05], [5.97, 2.31, 13.05], [2.64, 0.01, 13.06], [0.28, 0.29, 13.69], [2.01, 6.38, 13.95], [1.76, 2.96, 14.15], [4.74, 2.96, 14.77], [4.99, 6.38, 14.96], [3.26, 0.29, 15.22], [5.62, 0.01, 15.85], [2.98, 2.31, 15.86], [2.99, 6.47, 15.86], [0.35, 4.17, 15.87], [2.71, 4.45, 16.5], [0.98, 2.22, 16.76], [1.23, 7.12, 16.95], [4.21, 7.12, 17.58], [3.97, 2.22, 17.77], [5.69, 4.45, 18.03], [3.34, 4.17, 18.66], [0.0, 6.47, 18.67], [5.97, 2.31, 18.67], [2.64, 0.01, 18.68], [0.28, 0.29, 19.31], [2.01, 6.38, 19.57], [1.76, 2.96, 19.76], [4.69, 2.95, 20.39], [4.99, 6.38, 20.58], [3.32, 0.3, 20.79], [5.58, 0.07, 21.43], [2.93, 2.3, 21.52], [2.99, 6.43, 21.47], [0.29, 4.18, 21.44], [2.61, 4.44, 22.24], [0.87, 2.2, 22.26], [1.39, 7.28, 22.64], [4.15, 7.09, 23.16], [3.81, 2.07, 23.43], [5.53, 4.42, 23.49], [3.06, 4.14, 24.41], [5.88, 6.42, 24.16], [5.83, 2.24, 24.14], [2.56, 8.03, 24.44], [0.34, 0.23, 24.73], [1.8, 6.08, 25.07], [1.43, 3.08, 25.24], [5.81, 4.38, 46.56], [4.67, 6.46, 47.21], [3.23, 6.46, 45.15], [1.77, 4.38, 44.99], [0.23, 4.36, 42.94], [4.74, 6.44, 43.03], [3.26, 6.43, 40.96], [1.79, 4.35, 40.96], [0.28, 4.35, 38.92], [4.78, 6.43, 38.92], [3.26, 6.43, 36.87], [1.79, 4.35, 36.87], [0.28, 4.35, 34.83], [4.78, 6.43, 34.83], [3.26, 6.43, 32.79], [1.79, 4.35, 32.78], [0.19, 4.36, 30.8], [4.75, 6.46, 30.72], [3.26, 6.42, 28.64], [1.82, 4.37, 28.86], [0.45, 4.31, 26.79], [4.8, 6.32, 26.62], [5.81, 0.22, 46.56], [4.67, 2.3, 47.21], [3.23, 2.29, 45.15], [1.77, 0.21, 44.99], [0.23, 0.2, 42.94], [4.74, 2.28, 43.03], [3.26, 2.27, 40.96], [1.79, 0.19, 40.96], [0.28, 0.19, 38.92], [4.78, 2.27, 38.92], [3.26, 2.27, 36.87], [1.79, 0.19, 36.87], [0.28, 0.19, 34.83], [4.78, 2.27, 34.83], [3.26, 2.27, 32.79], [1.79, 0.19, 32.78], [0.31, 0.18, 30.73], [4.78, 2.24, 30.75], [3.21, 2.29, 28.72], [1.8, 0.18, 28.66], [5.95, 0.26, 26.93], [4.66, 2.4, 26.68]], "largest_force_eV_per_A": 0.07}, "notes_on_the_results": {"warnings": ["The comparison with measurements had no search of the whole zone, and took every spin–orbit shift from r²SCAN, so it doesn't test how the edges of BiInO₃ are found here."]}, "run_times": ["structure search with the learned potential PET-MAD and D3 (114 atoms): 242 s on 16 vCPUs (Intel Xeon).", "r²SCAN+rVV10 potentials and edges of a bulk crystal in our DFT code, 2 runs (2 to 20 atoms): 10 to 13 s each on 16 vCPUs (AMD EPYC, Intel Xeon).", "HSE06 band edges of a bulk crystal in our DFT code (20 atoms): 13 s on 60 vCPUs (AMD EPYC).", "HSE06 band edges of a bulk crystal in our DFT code (2 atoms): 7 s on 16 vCPUs (Intel Xeon).", "r²SCAN+rVV10 relaxation of a slab in our DFT code, 3 runs (44 to 114 atoms): 33 to 293 s each on 16 vCPUs (Intel Xeon).", "r²SCAN+rVV10 single point of a slab in our DFT code, 3 runs (44 to 114 atoms): 70 to 242 s each on 16 vCPUs (Intel Xeon).", "HSE06 band edges of BiInO₃, at listed points and over the zone, in our DFT code (20 atoms): 39 s on 16 vCPUs (Intel Xeon).", "HSE06 band edges of BiInO₃ over the zone, without and with spin–orbit coupling, each started from r²SCAN, in our DFT code (20 atoms): 426 s on 16 vCPUs (Intel Xeon).", "HSE06 band edges of CdS, at listed points and over the zone, in our DFT code (2 atoms): 10 s on 16 vCPUs (AMD EPYC)."]}